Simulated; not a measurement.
{"title": "A surface atom hands back one end group and leaves with two (the surface: Ge(111), with one Cl on each top Ge atom; the site: 1; the atom's end groups: Cl₃; the atom's bonds to the solid: 1; the earlier steps: 2 × Cl₂; the group that moves: Cl)", "sort": "a surface atom hands back one end group and leaves with two", "series": [{"series": "A surface atom hands back one end group and leaves with two (the atom's end groups: Cl₃; the atom's bonds to the solid: 1; the earlier steps: 2 × Cl₂; the group that moves: Cl)", "what_changes": "the surface and its site", "here": "Ge(111), with one Cl on each top Ge atom; site 1; (*Ge)GeCl₃"}, {"series": "A surface atom hands back one end group and leaves with two (the surface: Ge(111), with one X on each top Ge atom; the site: 1; the atom's end groups: X₃; the atom's bonds to the solid: 1; the earlier steps: 2 × X₂; the group that moves: X)", "what_changes": "the halogen X", "here": "Cl"}], "method": "The structures were to be converged with r²SCAN+rVV10 on a slab, in the DFT code, after any search for them with a learned potential.", "no_result": "The step wasn't searched, since the product of the earlier step (*Ge)₃GeCl + Cl₂(g) → (*Ge)₂GeCl₂ + *GeCl rearranged as it relaxed. ", "run_times": ["search for the lowest product with the learned potential PET-MAD and D3(BJ), 2 runs (74 atoms): 230 to 250 s each on 16 vCPUs (AMD EPYC).", "r²SCAN+rVV10 relaxation, with the learned potential PET-MAD choosing the steps, 3 runs (72 to 74 atoms): 84 to 90 s each on 16 vCPUs (AMD EPYC, Intel Xeon).", "r²SCAN+rVV10 single point, with a search for lower electronic states, 3 runs (72 to 74 atoms): 91 to 204 s each on 16 vCPUs (AMD EPYC, Intel Xeon).", "r²SCAN+rVV10 relaxation of a molecule in the DFT code, with the learned potential PET-MAD choosing the steps (2 atoms): 10 s on 8 vCPUs (AMD EPYC).", "r²SCAN+rVV10 single point of a molecule in the DFT code, with a search for lower electronic states (2 atoms): 13 s on 8 vCPUs (AMD EPYC)."]}